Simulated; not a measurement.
{"film": "amorphous In–Ga–Zn oxide (In:Ga:Zn = 2:1:2)", "defect": "an added N₂ molecule", "series": "N₂ molecules in amorphous In–Ga–Zn oxide (In:Ga:Zn = 2:1:2), from site to site", "method": "Plane-wave PAW DFT in our DFT code, at the one k-point (¼, ¼, ¼) and at the film's own fixed lattice. r²SCAN found the structures, with the middle of a smooth cutoff at 330 eV in the searches and then at 540 eV. HSE06, DD-PBE0 and HISS are single points at those structures, at 510 eV. DD-PBE0 has 1/ε∞ = 0.265 of exact exchange, by the film's calculated ε∞, and HISS is a double range-separated hybrid. An even number of electrons was relaxed without spin, and then tested for a lower magnetic state in r²SCAN, but not in the hybrids. \"HSE06, relaxed\" is no single point, but has each structure converged again in HSE06. At each charge DFT relaxed starting structures about the site. Where a first round of those gave a form of the wanted sort, with an even number of electrons, a learned potential proposed more. The lowest form of that sort was taken, which needn't be the lowest in the cell. Where hops were searched, it then settled, step by step, into any lower minimum that it reaches with its charge kept, either over less than 0.2 eV or, if that minimum is no hop away, by a way no higher than its lowest hop. The film wasn't annealed about it. Only whole, neutral N₂ was searched. The first starts lay within about 3.5 Å of the chosen O, and were followed wherever they relaxed to. No dispersion correction was added, which would lower a molecule's energy in the film. Its turning and rattling are treated as harmonic vibrations, which is crude in a wide void. A hop moves the defect by over 1.5 Å, or changes which anions are bonded to each other. It keeps its charge all the way, and in r²SCAN has a barrier back of at least 0.15 eV. Ways on which the charge leaves for a band weren't aimed at, and don't count. A hop may only cross the void that it's in, and leaving that can take several times as much, so the lowest doesn't show how mobile it is. It starts beside its cell's widest void, so the barriers to leaving that are probably higher than those between narrower places. A hop's barrier is r²SCAN's highest saddle over the start, with no zero-point energy or correction for images. Where it has several, those within 0.1 eV of that one were tested too, and some lower ones, as where its prefactor is large. Its rate adds the waiting time over any of them that lengthens the wait by a quarter or more in some method. An untested one may still be the slowest. A rate is along that one way, and counts no time in any minimum but the start. A hop's end may fall further. A single hop may be undone, so these aren't the activation energies of diffusion. Climbing-image nudged elastic bands (NEBs) ran towards the likeliest neighbouring minima. A saddle was sought at each hump, and any that converged was relaxed down both sides, until saddles, or NEBs with no hump, joined the two ends, or a few rounds had run. The lowest hops found are given, with each sort of end in turn. Rates are from harmonic transition-state theory with quantum modes and no thermal expansion, times Skodje and Truhlar's tunnelling factor for a parabolic barrier. A prefactor is one saddle's rate divided by exp(−barrier/kT), so it includes the zero-point energy, which the barrier leaves out. Every method's rate has r²SCAN's prefactor, in which any other mode within 15 cm⁻¹ of zero counts as 15. The modes are the whole cell's, at the lower cutoff. Structures and charges are r²SCAN's. A way that was still unjoined after a few rounds of NEBs was dropped, unless those put it under every joined hop, in which case more were run. In, Ga and Zn count as bonded to O, F or N within 2.65, 2.35 and 2.5 Å, and to Cl within 0.35 more. Two anions are bonded within 2.1 Å, or 2.3 with Cl. A metal's count of O leaves out an added O₂. Its bond to O is broken or made if it passes that length by 0.15 Å on both sides.", "film's_making": "The film is modelled by 7 cubic, periodic and stoichiometric cells of 161 atoms, with no surface and no hydrogen of their own. A learned potential cooled each from a melt, at 10 K/ps from 1,900 to 700 K, at no pressure. 1 more of this film's cells was dropped for beginning to crystallise. r²SCAN relaxed the cells to zero pressure, though a cube keeps a shear stress of about 1 GPa, and aged them: it put a vacancy (neutral, and +2) or a proton at each O, or a hydride beside each metal atom, relaxed, undid that and relaxed again, and kept any form that was over 0.04 eV lower with no O–O or metal–metal bond. A wider search can still find lower ones. A sputtered or ALD film isn't made so, and its structure may differ.", "known_errors": "At 14 sites of seven such defects in two compositions, r²SCAN's search was repeated with about twice the starts and paths. Two, of F and Cl in an O's place, found lower starts and hadn't ended. Of the others' 14 lowest barriers, eight stayed within 0.05 eV, and six fell, by 3 to 23%, so a lower hop is often missed. Converged again in cells four times as large, in r²SCAN at the lower cutoff, 13 barriers moved by 0.06 eV (root mean square; 4% of their mean), and one of them by about 20%. Another, which moves 26 atoms, didn't converge there. At the same structures, 94 r²SCAN barriers, none of them O₂'s, differed in VASP by 0.05 eV (root mean square; 4% of their mean), and the oxide ion's by 9%. Against the RPA at the same structures, 131 barriers of F, Cl, N₂ and the oxide ion differed by 8% in r²SCAN, 4% in HSE06, 5% in DD-PBE0 and 14% in HISS (root mean squares, over their mean of 1.3 eV). These defects' prefactors weren't tested, and nor was the harmonic approximation.", "lab_check": "We know of no measured barrier or rate that is surely this defect's, so these values are unchecked.", "cell": {"atoms": "In28 Ga14 Zn28 O91", "side_Å": 12.74, "film's_density_g/cm³": 6.03}, "site": "cell 1, site 118, an O that was chosen beside its cell's widest void", "charges": [{"charge": "0", "start": {"it_is": "an N₂ molecule", "bonds": ["N–N at 1.096 Å"], "its_anions": [{"atom": "N", "its_metals_(and_how_many_O_each_has)": "none", "Bader_charge_e": -0.03}, {"atom": "N", "its_metals_(and_how_many_O_each_has)": "none", "Bader_charge_e": -0.06}]}, "search": "24 relaxations at neighbouring places, 36 NEBs and 18 saddles, some of which may be the same", "hops": [{"hop": "N₂ moves to another place", "its_move_Å": 5.49, "saddles_on_the_way": 4, "film's_change": {"furthest_move": "N by 5.52 Å", "move_over_0.5_Å": "2 N, 7 O, 3 Ga, 3 Zn and 2 In", "bonds_broken": "6 In–O, 3 Ga–O and 7 Zn–O", "bonds_made": "3 In–O, 4 Ga–O and 5 Zn–O"}, "saddle": {"its_unstable_mode_moves_most": "N", "bonds": ["N–N at 1.100 Å"], "its_anions": [{"atom": "N", "its_metals_(and_how_many_O_each_has)": "Zn at 2.37 Å (4 O)", "Bader_charge_e": -0.08}, {"atom": "N", "its_metals_(and_how_many_O_each_has)": "none", "Bader_charge_e": -0.04}], "atoms_within_3.5_Å_of_the_moving_N_xyz": "N 0.00 0.00 0.00; N 0.12 0.92 0.58; Zn 0.59 1.31 -1.88; O -1.23 0.29 -2.25; O -1.18 -1.02 2.10; O 2.28 -0.23 1.38; Ga -2.31 -0.90 -1.40; O -1.62 -2.33 -0.52; Zn 2.28 -1.79 0.16; In -2.35 0.65 1.70; O -3.02 0.35 -0.21; O 1.03 -2.59 1.33; O 2.10 2.07 -0.91; Ga -0.75 -2.85 1.03; In 0.94 -0.97 2.82; Ga 2.75 1.37 0.64; O -0.56 2.89 -1.27; O 3.00 -0.92 -1.44; O -1.72 2.56 1.63", "imaginary_wavenumber_cm⁻¹": 101}, "end": {"it_is": "an N₂ molecule", "bonds": ["N–N at 1.099 Å"], "its_anions": [{"atom": "N", "its_metals_(and_how_many_O_each_has)": "none", "Bader_charge_e": -0.05}, {"atom": "N", "its_metals_(and_how_many_O_each_has)": "In at 2.59 Å (4 O)", "Bader_charge_e": -0.1}]}, "end_over_the_start_eV": {"r²SCAN": 0.65, "HSE06": 0.72, "DD-PBE0": 0.73, "HISS": 0.73, "HSE06, relaxed": 0.8}, "barrier_eV": {"r²SCAN": 1.27, "HSE06": 1.26, "DD-PBE0": 1.24, "HISS": 1.15, "HSE06, relaxed": 1.33}, "barrier's_range_across_methods": {"eV": 0.18, "percent_of_their_mean": 15}, "zero-point_change_eV": 0.08, "rates": {"100 °C": {"prefactor_THz": 0.021, "log10_of_the_rate_per_second": {"r²SCAN": -6.9, "HSE06": -6.7, "DD-PBE0": -6.5, "HISS": -5.2, "HSE06, relaxed": -7.7}, "range_in_decades": 2.5}, "250 °C": {"prefactor_THz": 0.028, "log10_of_the_rate_per_second": {"r²SCAN": -1.8, "HSE06": -1.7, "DD-PBE0": -1.5, "HISS": -0.6, "HSE06, relaxed": -2.4}, "range_in_decades": 1.8}, "400 °C": {"prefactor_THz": 0.031, "log10_of_the_rate_per_second": {"r²SCAN": 1.0, "HSE06": 1.1, "DD-PBE0": 1.2, "HISS": 1.9, "HSE06, relaxed": 0.5}, "range_in_decades": 1.4}}, "notes": ["Much of the cell rearranges on the way, so its barrier and prefactor may depend strongly on the cell's size."]}], "barriers_of_the_other_hops_that_were_found,_in_r²SCAN_at_the_lower_cutoff_eV": [1.72, 2.46]}], "note_on_the_runs": "A run of rough relaxations has up to four, with the time of all and the steps of the longest.", "run_times": ["rough r²SCAN relaxations of a search, in our DFT code, 6 runs (163 atoms): 484 to 1,370 s each on 4 vCPUs (AMD EPYC, Intel Xeon).", "rough r²SCAN bands, with their saddles and descents, in our DFT code, 36 runs (163 atoms): 224 to 6,607 s each on 4 vCPUs (AMD EPYC, Intel Xeon).", "r²SCAN saddle search and single point, in our DFT code (163 atoms): 544 s on 8 vCPUs (Intel Xeon).", "single points in HSE06, DD-PBE0, HISS, with the search for lower states, in our DFT code, 2 runs (163 atoms): 39 to 55 s each on one H100.", "HSE06 saddle search and single point, in our DFT code (163 atoms): 31 s on one H100.", "r²SCAN relaxation and single point, in our DFT code (163 atoms): 466 s on 8 vCPUs (Intel Xeon).", "HSE06 relaxation and single point, in our DFT code (163 atoms): 31 s on one H100.", "the whole cell's rough r²SCAN force constants, by finite differences, in our DFT code, 2 runs (163 atoms): 217 to 267 s each on one H100."]}